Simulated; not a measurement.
{"reaction": "IrF6 + AlI3 → IrF5I + AlFI2", "what": "Exchange of ligands in the gas: F on Ir changes places with I on the Al of AlI3.", "about": "One reaction of two uncharged molecules in the gas. The first is a precursor for atomic layer or chemical vapour deposition, a fragment of one or the product of its earlier exchanges, and the other a co-reactant, etchant, by-product or radical that it may meet. Such reactions run where doses overlap, and are only analogues of those on a surface. The reaction was listed by rule, so the same pair may react faster in another way, and its molecules may never have been made. Each is taken as a monomer, though some, such as BH3 and many of Al's, dimerise. Formulas show which atoms are joined, and no multiple bonds.", "method": {"program": "PySCF 2.15.1, in Gaussian basis sets with density fitting. Elements beyond Kr have scalar-relativistic core potentials, and lighter ones no relativity.", "search": "The learned potential OrbMol-v2 searched each molecule's shapes, conformers and spins. It sought the path from random guesses with the bonds half made, and by drawing the free molecules together, and followed each saddle down on both sides. Isomers of one complex are taken to interconvert freely.", "structures": "The lowest few forms of each molecule and the lowest path's saddles were relaxed in ωB97X-D3(BJ), in def2-TZVP with def2-SVP on C and H. So were that path's intermediates, and the reactants' complex and the deepest one where the potential binds them by over 34 kJ/mol, in one whole spin. That functional also gave the harmonic vibrations (by finite differences), the dipoles, the Mayer bond orders and the Hirshfeld charges, whose free atoms are spherical, spin-restricted Hartree–Fock ones.", "energies": "Single points on those structures in def2-TZVPD, with no counterpoise correction. ωB97M-V is the main method, and each molecule has the spin that is lowest in it. Open shells are unrestricted, and so is a singlet saddle, pair's complex or molecule with a partly filled d shell, where ωB97X-D3(BJ) finds that lower. Those states were tested for stability only in that functional, from which the others start. The d⁰ molecules of Cr, Ru and Os were tested too, unless a doubt says otherwise, but are taken as open shells only where all four functionals prefer that by 8 kJ/mol or more, since exact exchange favours it. Other singlet molecules are restricted and untested. r²SCAN has no exact exchange, and usually puts barriers too low. Spin–orbit coupling is left out, but for the levels of free O, OH and halogen atoms, which are from separate first-order PBE0 runs in our DFT code.", "CCSD(T)": "On restricted Hartree–Fock orbitals with a frozen core, in def2-TZVPP, plus MP2's change on going to def2-QZVPP. It isn't extrapolated to a complete basis. Transition metals' outer s and p shells, and the d shells of Ga to Br and In to I, are correlated in these valence bases with no counterpoise correction, which overbinds their saddles and complexes (by up to 26 kJ/mol, or 39%, in a few tests in MP2).", "thermal_terms": "Ideal gases at 1 bar, of rigid rotors with unscaled harmonic vibrations, each in one conformer. The entropy of modes under about 100 cm⁻¹ is damped by Grimme's formula. All the methods share these terms.", "rates": "Transition-state theory from the free reactants over each saddle, with Eckart's tunnelling. That is in series with their meeting, as hard spheres 5 Å across, and with the products' parting, by detailed balance with such a meeting (or for a single product, with its falling apart at kT/h). They're forward rates, in the limit of high pressure, with any complex in a steady state. An error of 10 kJ/mol changes one eightfold at 300 °C. The shared entropies' error can be tenfold too, and isn't in the spread."}, "known_errors": ["Against measurements on small molecules, ωB97M-V missed three of our five marks. Its reaction enthalpies are off by 7 kJ/mol on average (8%) in 27 cases with no transition metal, which passed, and by 20 (24%) in 14 with one, which missed. Its 16 rates of abstraction are off threefold on average, which passed. Its 12 other rates are off twentyfold, and their changes between like cases by 106%, which missed. The worst are its only two of transition metals: Ti(NMe2)4 with NH3 is ten million times too slow, for no known reason, and Fe(CO)4 with H2, which changes spin, 20,000 times too fast. Its 20 activation energies are off by 7 kJ/mol (42%), which missed. In that order CCSD(T), which lacks that Ti case, is off by 6%, 16%, elevenfold, eightfold and 21%. Four more cases have no calculated rate. Nearly all the rates are of silanes and germanes, and none is of Mo, W, Ru, Rh or Ir, nor of an exchange between centres, a silylation, an addition to an oxo or a transfer of O.", "In 47 random cases with a rate, most of them small, a separate search from other random starts gave one over ten times higher in 1 (2%), by 300,000 times, and over ten times lower in 2.", "DFT refines only the potential's lowest saddle for a stage, unless that fails. "], "molecules": {"IrF6": {"spin": "quartet", "reacting_bonds": ["Ir–F 1.83 Å, order 0.96"], "charges_e": ["Ir +0.87"], "dipole_D": 0.0, "symmetry_number": 24}, "AlI3": {"spin": "singlet", "reacting_bonds": ["Al–I 2.43 Å, order 1.29"], "charges_e": ["Al +0.35"], "dipole_D": 0.01, "symmetry_number": 6}, "IrF5I": {"spin": "quartet", "other_spins_over_it_kJ_mol": {"doublet, as one determinant that mixes spins (⟨S²⟩ is 1.76 in ωB97M-V), so the pure spin's gap can be far from this": {"ωB97M-V": 4.7, "PW6B95-D3(BJ)": 22.5, "PBE0-D3(BJ)": 26.6, "r²SCAN-D4": 40.8}}, "reacting_bonds": ["Ir–I 2.56 Å, order 0.92"], "charges_e": ["Ir +0.63"], "dipole_D": 6.34, "symmetry_number": 4}, "AlFI2": {"spin": "singlet", "reacting_bonds": ["Al–F 1.64 Å, order 1.14"], "charges_e": ["Al +0.50"], "dipole_D": 0.93, "symmetry_number": 2}}, "reaction_enthalpy_at_298_K_kJ_mol": {"ωB97M-V": -108.9, "PW6B95-D3(BJ)": -111.4, "PBE0-D3(BJ)": -97.9, "r²SCAN-D4": -102.1, "CCSD(T)": -108.9, "range": "13.5 kJ/mol, 13% of their mean size", "signs": "agree"}, "of_which_zero_point_kJ_mol": -3.2, "reaction_entropy_at_298_K_J_mol_K": 36.5, "ωB97M-V_reaction_free_energy_at_1_bar_kJ_mol": {"100 °C": -122.6, "200 °C": -126.5, "300 °C": -130.4, "400 °C": -134.3}, "paths": [{"whole_spin": "quartet", "tries": 192, "path": "The lowest that one search found. A lower one may exist.", "another_search": "Those tries were in two searches, and the other's path is 0.0 powers of ten slower at 300 °C in ωB97M-V.", "stages": [{"no_saddle_in_DFT": "On the potential the free reactants can fall together into the products' complex with no barrier. ωB97X-D3(BJ) single points at 18 places on that approach, from -52 to -327 kJ/mol over those molecules in their lowest spins, rise by 4 kJ/mol, so there may be a barrier of up to about that, but a search from their top found no saddle of this reaction."}]}], "rates": {"no_saddle": "The methods enter only by the reaction's free energy, so their agreement says nothing of the rate's error.", "°C": [100, 200, 300, 400], "log10_rate_constant_cm3_per_molecule_and_s": {"hard spheres": [-9.8, -9.7, -9.7, -9.6]}, "ωB97M-V_log10_chance_per_collision": [0.0, 0.0, 0.0, 0.0], "ωB97M-V_limited_at_300_°C_by": "the reactants' meeting, so this is only a ceiling, and the need to line up can make the real rate far lower"}, "doubts": ["An open 5d shell has strong spin–orbit coupling, which is left out, and can move these energies by tens of kJ/mol.", "Some of these results are doubtful; see the notes after them."], "notes_on_the_results": {"doubts": ["A stage of the quartet path has no saddle in DFT, and its rate takes that stage to be no bottleneck."]}, "run_times": ["search over shapes, conformers and spins, with the learned potential OrbMol-v2, 4 runs (4 to 7 atoms): 13 to 32 s each on 4 vCPUs (AMD EPYC, Intel Xeon).", "ωB97X-D3(BJ) relaxations and vibrations, and single points in four functionals, in PySCF, 2 runs (7 atoms): 3,245 to 5,299 s each on 16 vCPUs (AMD EPYC).", "ωB97X-D3(BJ) relaxations and vibrations, and single points in four functionals, in PySCF, 2 runs (4 atoms): 112 to 127 s each on 8 vCPUs (AMD EPYC).", "search for a reaction's path, with the learned potential OrbMol-v2, 2 runs (11 atoms): 186 to 241 s each on 16 vCPUs (AMD EPYC, Intel Xeon).", "ωB97X-D3(BJ) single points along a path, and a saddle search from its top, in PySCF, 2 runs (11 atoms): 10,042 to 28,541 s each on 16 vCPUs (AMD EPYC).", "ωB97X-D3(BJ) saddle search and vibrations, and single points in four functionals, in PySCF (11 atoms): 30,289 s on 16 vCPUs (Intel Xeon).", "ωB97X-D3(BJ) relaxation of a complex, in PySCF, 5 runs (11 atoms): 2,947 to 8,165 s each on 16 vCPUs (AMD EPYC, Intel Xeon).", "CCSD(T) in a triple-zeta basis, and MP2 in that and a quadruple-zeta one, in PySCF (7 atoms): 3,029 s on 16 vCPUs (AMD EPYC).", "CCSD(T) in a triple-zeta basis, and MP2 in that and a quadruple-zeta one, in PySCF, 2 runs (4 atoms): 117 to 289 s each on 8 vCPUs (AMD EPYC).", "CCSD(T) in a triple-zeta basis, and MP2 in that and a quadruple-zeta one, in PySCF (7 atoms): 6,029 s on 32 vCPUs (Intel Xeon)."]}